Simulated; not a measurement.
{"subject": "Diffusion of C along the Σ9 (114)[1-10] symmetric tilt boundary of W (bcc)", "series": ["Solutes and the host's own atoms diffusing along the Σ9 (114)[1-10] symmetric tilt boundary of W (bcc), in which the moving element changes", "Diffusion of C along grain boundaries of W (bcc), in which the boundary changes", "Diffusion of C along the Σ9 (114)[1-10] symmetric tilt boundary of metals, in which the host changes"], "method": "Plane-wave PAW r²SCAN, at a cutoff of 390 eV, with no spin–orbit coupling, zero-point energy, tunnelling or entropy. The periodic cell has 136 sites and one defect, 9.0 Å from its images. Its size is fixed, as are the atoms at its second boundary, 13.0 Å away. The perfect crystal's cell has 128 sites, and meshes that are about as dense. A learned potential proposed the defect's forms and the hops between them, some of several atoms at once, within about 4.5 Å of the boundary. An optimiser of ours then relaxed on r²SCAN's forces the forms that might be lowest, and the forms and saddles of the lowest routes, aiming at 0.03 eV/Å, on 4 k-points and with a Gaussian smearing of 0.25 eV. Those runs had no spin. Each relaxed hop was traced from end to end, in steps that move no atom by more than about 1 Å, so a short one may have no points but its ends and its top. No frequencies were calculated. Each energy is a single point on 24 k-points, with a search for lower electronic states, extrapolated from a smearing of 0.15 eV. There the program solves a few k-points and interpolates to the rest, and the search's trials take a coarser mesh. The other methods are such single points on r²SCAN's deciding structures, on 24 k-points, scaled to their own volume of W: PBEsol (390 eV, lengths × 0.9952) and RPBE (390 eV, lengths × 1.0091). Lengths, charges and moments are r²SCAN's. A route is a chain of hops that carries C on without end, at least partly along the named direction, and its migration barrier is its highest point over that defect's lowest form. Each activation energy counts from the lowest state in its own cell, so where the boundary binds the mover it can have a higher one than the crystal and still carry more. An activation energy adds the cost of forming that defect from the lowest state of C in the same cell, with the host's atoms taken from or given to the perfect crystal. C was made to travel only as an interstitial.", "known_errors": "In random cases without a gap, a second search, twice as hard and on another potential, changed the easiest direction's value by 0.03 eV on average (2% of the mean value), and by over 0.1 eV in 4 of 32, and the other direction's by 0.02 eV on average (1% of the mean value), and by over 0.1 eV in 3 of 32. In tests, mostly of metals' grain boundaries, a new search in a cell of about twice the area changed the easiest direction's value by 0.15 eV on average (8% of the mean value), and by over 0.1 eV in 7 of 12, and the other direction's by 0.13 eV on average (6% of the mean value), and by over 0.1 eV in 3 of 11. One ordered boundary or interface at 0 K isn't a real one, which is more disordered and has many routes.", "lab_check": "This sort missed its lab check, of activation energies in metals. Differences between guests in one metal were off by 0.41 eV, or 148% of their measured size. Differences between metals' self-diffusion were off by 0.50 eV, or 54% of their measured size. Most guests' measurements are of the triple product, which includes segregation, and were compared with the route's top over the guest in the perfect crystal. The median of three of our higher-energy boundaries stood for a polycrystal. Each was taken in its easiest direction, though a real polycrystal needs the harder ones too.", "clean_boundary": {"method": "r²SCAN", "crystal": "bcc", "sigma": 9, "disorientation_deg": 38.94, "energy_J_m2": 2.654, "excess_volume_A": 0.35, "work_of_separation_J_m2": 5.47, "roomiest_hole_radius_A": 2.22, "roomiest_hole_radius_in_the_bulk_A": 1.77, "repeat_in_coincidence_cells": 1, "found_by": "A search of 4,197 trials on interatomic potentials, ranked by the learned PET-MAD, varied the grains' slide, the boundary's number of atoms and its repeat, at the crystal's composition. r²SCAN relaxed the lowest candidates, and this is the lowest of those that ended soundly, or the simplest that ties with it."}, "in_the_perfect_crystal": [{"defect": "C on a site", "searched": {"PET-MAD": {"starts": 5, "forms": 1}, "r²SCAN": {"forms": 1}}, "forms": [{"form": "A", "C": {"neighbours_A": {"W": [2.12, 2.14, 2.14, 2.14, 2.14]}, "next_atom_beyond_those_A": 3.44, "Voronoi_volume_A3": 13.2, "from_the_nearest_W_site_A": 1.32, "Bader_charge_e": -1.48}, "over_the_lowest_form_eV": {"r²SCAN": 0.0}}], "lowest_form_over_the_lowest_state_of_C_here_eV": {"r²SCAN": 1.44, "PBEsol": 1.27, "RPBE": 1.24}}, {"defect": "C as an interstitial", "searched": {"PET-MAD": {"starts": 18, "forms": 1, "paths": 8}, "r²SCAN": {"forms": 1, "paths": 1}}, "forms": [{"form": "A", "C": {"neighbours_A": {"W": [1.93, 1.93, 2.2, 2.2, 2.2, 2.2]}, "next_atom_beyond_those_A": 3.55, "Voronoi_volume_A3": 9.3, "Bader_charge_e": -1.72}, "over_the_lowest_form_eV": {"r²SCAN": 0.0}}], "lowest_form_over_the_lowest_state_of_C_here_eV": {"r²SCAN": 0.0, "PBEsol": 0.0, "RPBE": 0.0}, "main_hops": [{"hop": 1, "between_forms": ["A", "A"], "atoms_that_move_A": [["C", 1.58]], "C_at_the_top": {"neighbours_A": {"W": [1.98, 1.98, 1.98, 1.99]}, "next_atom_beyond_those_A": 2.84, "Voronoi_volume_A3": 10.2, "Bader_charge_e": -1.51}, "top_over_its_two_ends_eV": {"r²SCAN": [1.61, 1.61]}, "top_over_the_lowest_form_eV": {"r²SCAN": 1.61}}], "lowest_route_in_any_direction": {"hops_in_a_repeat": 2, "repeat_A": 3.17, "highest_hop": 1, "migration_barrier_eV": {"r²SCAN": 1.61, "PBEsol": 1.56, "RPBE": 1.48}}}], "at_the_boundary": [{"defect": "C on a site", "searched": {"PET-MAD": {"starts": 28, "forms": 15}, "r²SCAN": {"forms": 2}}, "forms": [{"form": "A", "C": {"height_A": 0.07, "neighbours_A": {"W": [2.11, 2.13, 2.13, 2.14, 2.17]}, "next_atom_beyond_those_A": 3.45, "Voronoi_volume_A3": 12.5, "from_the_nearest_W_site_A": 1.29, "Bader_charge_e": -1.55}, "over_the_lowest_form_eV": {"r²SCAN": 0.0}}], "lowest_form_over_the_lowest_state_of_C_here_eV": {"r²SCAN": 2.34, "PBEsol": 2.31, "RPBE": 2.14}}, {"defect": "C as an interstitial", "searched": {"PET-MAD": {"starts": 99, "forms": 39, "paths": 635}, "r²SCAN": {"forms": 12, "paths": 8, "further_tops_looked_at": 75}}, "forms": [{"form": "A", "C": {"height_A": 0.08, "neighbours_A": {"W": [2.19, 2.19, 2.24, 2.25, 2.25, 2.31, 2.34]}, "next_atom_beyond_those_A": 3.42, "Voronoi_volume_A3": 10.4, "Bader_charge_e": -1.65}, "over_the_lowest_form_eV": {"r²SCAN": 0.0}}, {"form": "B", "C": {"height_A": 0.08, "neighbours_A": {"W": [2.19, 2.19, 2.24, 2.25, 2.25, 2.3, 2.34]}, "next_atom_beyond_those_A": 3.43, "Voronoi_volume_A3": 10.4, "Bader_charge_e": -1.65}, "over_the_lowest_form_eV": {"r²SCAN": 0.0}}, {"form": "C", "C": {"height_A": 1.64, "neighbours_A": {"W": [2.07, 2.1, 2.19, 2.22, 2.24, 2.24]}, "next_atom_beyond_those_A": 3.29, "Voronoi_volume_A3": 10.5, "Bader_charge_e": -1.65}, "over_the_lowest_form_eV": {"r²SCAN": 0.69}}, {"form": "D", "C": {"height_A": 0.9, "neighbours_A": {"W": [2.02, 2.05, 2.12, 2.13, 2.29, 2.64]}, "next_atom_beyond_those_A": 3.45, "Voronoi_volume_A3": 11.4, "Bader_charge_e": -1.58}, "over_the_lowest_form_eV": {"r²SCAN": 1.02}}, {"form": "E", "C": {"height_A": 0.88, "neighbours_A": {"W": [2.02, 2.04, 2.12, 2.13, 2.31, 2.62]}, "next_atom_beyond_those_A": 3.44, "Voronoi_volume_A3": 11.4, "Bader_charge_e": -1.57}, "over_the_lowest_form_eV": {"r²SCAN": 1.03}}, {"form": "F", "C": {"height_A": 0.77, "neighbours_A": {"W": [2.02, 2.05, 2.12, 2.14, 2.27]}, "next_atom_beyond_those_A": 2.7, "Voronoi_volume_A3": 11.5, "Bader_charge_e": -1.56}, "over_the_lowest_form_eV": {"r²SCAN": 1.04}}, {"form": "G", "C": {"height_A": 1.55, "neighbours_A": {"W": [1.97, 1.97, 2.09, 2.13]}, "next_atom_beyond_those_A": 2.4, "Voronoi_volume_A3": 10.8, "Bader_charge_e": -1.62}, "over_the_lowest_form_eV": {"r²SCAN": 1.9}}, {"form": "H", "C": {"height_A": 2.49, "neighbours_A": {"W": [1.99, 2.06, 2.11, 2.17, 2.17, 2.35]}, "next_atom_beyond_those_A": 3.6, "Voronoi_volume_A3": 10.5, "Bader_charge_e": -1.68}, "host_atoms_well_off_their_sites": 1, "over_the_lowest_form_eV": {"r²SCAN": 2.64}}, {"form": "I", "C": {"height_A": 2.47, "neighbours_A": {"W": [2.06, 2.07, 2.15, 2.15, 2.18, 2.24]}, "next_atom_beyond_those_A": 3.54, "Voronoi_volume_A3": 10.6, "Bader_charge_e": -1.68}, "host_atoms_well_off_their_sites": 1, "over_the_lowest_form_eV": {"r²SCAN": 2.83}}], "lowest_form_over_the_lowest_state_of_C_here_eV": {"r²SCAN": 0.0, "PBEsol": 0.0, "RPBE": 0.0}, "main_hops": [{"hop": 1, "between_forms": ["A", "E"], "atoms_that_move_A": [["C", 1.62]], "C_at_the_top": {"height_A": 0.42, "neighbours_A": {"W": [2.02, 2.06, 2.24, 2.25, 2.32]}, "next_atom_beyond_those_A": 2.9, "Voronoi_volume_A3": 11.7, "Bader_charge_e": -1.44}, "top_over_its_two_ends_eV": {"r²SCAN": [1.3, 0.27]}, "top_over_the_lowest_form_eV": {"r²SCAN": 1.3}}, {"hop": 2, "between_forms": ["A", "D"], "atoms_that_move_A": [["C", 1.63]], "C_at_the_top": {"height_A": 0.42, "neighbours_A": {"W": [2.02, 2.06, 2.24, 2.27, 2.33]}, "next_atom_beyond_those_A": 2.87, "Voronoi_volume_A3": 11.8, "Bader_charge_e": -1.43}, "top_over_its_two_ends_eV": {"r²SCAN": [1.33, 0.31]}, "top_over_the_lowest_form_eV": {"r²SCAN": 1.33}}, {"hop": 3, "between_forms": ["E", "D"], "atoms_that_move_A": [["C", 2.21]], "C_at_the_top": {"height_A": 1.32, "neighbours_A": {"W": [1.97, 1.99]}, "next_atom_beyond_those_A": 2.31, "Voronoi_volume_A3": 12.0, "Bader_charge_e": -1.42}, "top_over_its_two_ends_eV": {"r²SCAN": [0.67, 0.68]}, "top_over_the_lowest_form_eV": {"r²SCAN": 1.7}}, {"hop": 4, "between_forms": ["C", "G"], "atoms_that_move_A": [["C", 1.41]], "C_at_the_top": {"height_A": 1.42, "neighbours_A": {"W": [1.98, 2.01, 2.14, 2.17, 2.35]}, "next_atom_beyond_those_A": 2.71, "Voronoi_volume_A3": 11.0, "Bader_charge_e": -1.56}, "top_over_its_two_ends_eV": {"r²SCAN": [1.23, 0.02]}, "top_over_the_lowest_form_eV": {"r²SCAN": 1.92}}, {"hop": 5, "between_forms": ["H", "I"], "atoms_that_move_A": [["W", 2.0]], "W_at_the_top": {"height_A": 0.73, "neighbours_A": {"C": [1.93]}, "next_atom_beyond_those_A": 2.46, "Voronoi_volume_A3": 15.8, "Bader_charge_e": 0.28}, "top_over_its_two_ends_eV": {"r²SCAN": [0.68, 0.49]}, "top_over_the_lowest_form_eV": {"r²SCAN": 3.32}}, {"hop": 6, "between_forms": ["H", "F"], "atoms_that_move_A": [["C", 2.14]], "C_at_the_top": {"height_A": 1.59, "neighbours_A": {"W": [1.95, 1.97, 2.12]}, "next_atom_beyond_those_A": 2.68, "Voronoi_volume_A3": 13.4, "Bader_charge_e": -1.32}, "top_over_its_two_ends_eV": {"r²SCAN": [1.07, 2.66]}, "top_over_the_lowest_form_eV": {"r²SCAN": 3.71}}, {"hop": 7, "between_forms": ["I", "G"], "atoms_that_move_A": [["C", 2.19], ["W", 0.99]], "C_at_the_top": {"height_A": 2.02, "neighbours_A": {"W": [2.02, 2.04, 2.16]}, "next_atom_beyond_those_A": 2.64, "Voronoi_volume_A3": 12.8, "Bader_charge_e": -1.34}, "top_over_its_two_ends_eV": {"r²SCAN": [1.06, 1.99]}, "top_over_the_lowest_form_eV": {"r²SCAN": 3.89}}], "lowest_route_along_[1-10]": {"hops_in_a_repeat": 3, "repeat_A": {"[1-10]": 4.48, "[22-1]": 0.0}, "highest_hop": 3, "migration_barrier_eV": {"r²SCAN": 1.7, "PBEsol": 1.82, "RPBE": 1.63}}, "lowest_route_along_[22-1]": {"hops_in_a_repeat": 5, "repeat_A": {"[1-10]": 2.24, "[22-1]": 4.75}, "highest_hop": 7, "migration_barrier_eV": {"r²SCAN": 3.89, "PBEsol": 3.83, "RPBE": 3.62}}}], "result": {"in the perfect crystal": {"carried_in_r²SCAN_by": "C as an interstitial", "activation_energy_eV": {"r²SCAN": 1.61, "PBEsol": 1.56, "RPBE": 1.48}}, "along [1-10]": {"carried_in_r²SCAN_by": "C as an interstitial", "activation_energy_eV": {"r²SCAN": 1.7, "PBEsol": 1.82, "RPBE": 1.63}}, "along [22-1]": {"carried_in_r²SCAN_by": "C as an interstitial", "activation_energy_eV": {"r²SCAN": 3.89, "PBEsol": 3.83, "RPBE": 3.62}}, "segregation_energy_eV_negative_if_bound": {"r²SCAN": -3.2, "PBEsol": -3.18, "RPBE": -2.89}, "easiest_top_over_the_lowest_state_in_the_perfect_crystal_eV": {"r²SCAN": -1.51, "PBEsol": -1.37, "RPBE": -1.26}, "easiest_direction_less_the_perfect_crystal_eV": {"r²SCAN": 0.09, "PBEsol": 0.25, "RPBE": 0.15}, "agreement": "The methods agree on the sign. In r²SCAN, PBEsol and RPBE the activation energy is higher along the boundary. They span 0.16 eV, or 64% of the largest.", "with_the_segregation_energy_counted": {"about": "That difference plus the segregation energy is the change in the activation energy of the flux of C, while it's dilute and in equilibrium with the perfect crystal. A strongly bound one soon fills its sites, and then gains less.", "easiest_direction_less_the_perfect_crystal_eV": {"r²SCAN": -3.12, "PBEsol": -2.93, "RPBE": -2.74}, "agreement": "The methods agree on the sign. In r²SCAN, PBEsol and RPBE that flux has a lower activation energy along the boundary. They span 0.38 eV, or 12% of the largest."}, "log10_rates": {"about": "The common logarithm of (kT/h) exp(−E/kT), per second, with that activation energy as E. The prefactor is assumed, and entropies and correlation are left out, so it may be off by a few powers of ten.", "at_100_C": {"easiest direction": {"r²SCAN": -10.1, "PBEsol": -11.7, "RPBE": -9.1, "spread": 2.6}, "perfect crystal": {"r²SCAN": -8.9, "PBEsol": -8.2, "RPBE": -7.1, "spread": 1.8}}, "at_400_C": {"easiest direction": {"r²SCAN": 0.4, "PBEsol": -0.5, "RPBE": 0.9, "spread": 1.4}, "perfect crystal": {"r²SCAN": 1.1, "PBEsol": 1.5, "RPBE": 2.1, "spread": 1.0}}}}, "structures": {"of": "C as an interstitial, at the boundary, relaxed in r²SCAN", "cell_A": [[8.9633, 0.0, 0.0], [0.0, 9.507, 0.0], [0.0, 0.0, 26.0919]], "boundary_at_z_A": 13.05, "symbols": "W W W W W W W W W W W W W W W W W W W W W W W W W W W W W W W W W W W W W W W W W W W W W W W W W W W W W W W W W W W W W W W W W W W W W W W W W W W W W W W W W W W W W W W W W W W W W W W W W W W W W W W W W W W W W W W W W W W W W W W W W W W W W W W W W W W W W W W W C", "lowest_form_A": [[-1.12, 2.42, 0.05], [1.12, 4.51, 0.35], [1.12, 1.89, 1.45], [1.12, 1.8, 24.79], [3.36, 2.42, 0.05], [5.6, 4.51, 0.35], [5.6, 1.89, 1.45], [5.6, 1.8, 24.79], [1.12, 7.17, 0.05], [3.36, 9.26, 0.35], [3.36, 6.64, 1.45], [3.36, 6.55, 24.79], [5.6, 7.17, 0.05], [7.84, 9.26, 0.35], [7.84, 6.64, 1.45], [7.84, 6.55, 24.79], [-1.12, 4.04, 2.12], [3.36, 1.35, 2.86], [1.12, 3.48, 3.6], [1.12, 0.82, 4.36], [-1.12, 2.94, 5.09], [3.36, 0.3, 5.84], [1.12, 2.41, 6.59], [-1.12, 4.52, 7.34], [3.36, 1.89, 8.07], [1.12, 4.0, 8.82], [1.12, 1.33, 9.57], [-1.12, 3.47, 10.33], [3.36, 0.77, 11.01], [1.12, 2.96, 11.76], [3.4, 2.27, 13.1], [1.12, 0.28, 13.37], [1.12, 2.91, 14.47], [3.36, 0.72, 15.18], [-1.12, 3.42, 15.9], [1.12, 1.28, 16.66], [1.12, 3.93, 17.42], [3.36, 1.82, 18.15], [-1.12, 4.46, 18.9], [1.12, 2.34, 19.65], [3.36, 0.23, 20.4], [-1.12, 2.86, 21.13], [1.12, 0.74, 21.87], [1.12, 3.4, 22.64], [3.36, 1.27, 23.4], [-1.12, 3.98, 24.07], [3.36, 4.04, 2.12], [7.84, 1.35, 2.86], [5.6, 3.48, 3.6], [5.6, 0.82, 4.36], [3.36, 2.94, 5.09], [7.84, 0.3, 5.84], [5.6, 2.41, 6.59], [3.36, 4.52, 7.34], [7.84, 1.89, 8.07], [5.6, 4.01, 8.82], [5.6, 1.34, 9.57], [3.36, 3.47, 10.33], [7.84, 0.77, 11.01], [5.6, 2.94, 11.73], [7.8, 2.28, 13.1], [5.6, 0.23, 13.36], [5.6, 2.89, 14.5], [7.85, 0.72, 15.18], [3.36, 3.42, 15.9], [5.6, 1.29, 16.65], [5.6, 3.94, 17.42], [7.84, 1.82, 18.15], [3.36, 4.46, 18.9], [5.6, 2.34, 19.65], [7.84, 0.23, 20.4], [3.36, 2.86, 21.13], [5.6, 0.74, 21.87], [5.6, 3.4, 22.64], [7.84, 1.27, 23.4], [3.36, 3.98, 24.07], [1.12, 8.79, 2.12], [5.6, 6.1, 2.86], [3.36, 8.23, 3.6], [3.36, 5.57, 4.36], [1.12, 7.69, 5.09], [5.6, 5.05, 5.84], [3.36, 7.16, 6.59], [1.12, 9.28, 7.34], [5.6, 6.64, 8.07], [3.36, 8.76, 8.82], [3.36, 6.1, 9.58], [1.12, 8.24, 10.35], [5.6, 5.52, 11.01], [3.36, 7.7, 11.74], [5.6, 7.06, 13.11], [3.3, 4.92, 13.29], [3.37, 7.63, 14.5], [5.6, 5.48, 15.2], [1.12, 8.18, 15.91], [3.37, 6.04, 16.66], [3.36, 8.7, 17.42], [5.6, 6.58, 18.16], [1.12, 9.21, 18.9], [3.36, 7.1, 19.65], [5.6, 4.99, 20.4], [1.12, 7.62, 21.14], [3.36, 5.5, 21.87], [3.36, 8.16, 22.64], [5.6, 6.02, 23.4], [1.12, 8.73, 24.08], [5.6, 8.8, 2.12], [10.08, 6.1, 2.86], [7.84, 8.23, 3.6], [7.84, 5.57, 4.36], [5.6, 7.69, 5.09], [10.08, 5.05, 5.84], [7.84, 7.16, 6.59], [5.6, 9.27, 7.34], [10.08, 6.64, 8.07], [7.84, 8.76, 8.82], [7.84, 6.1, 9.58], [5.6, 8.23, 10.35], [10.08, 5.54, 10.99], [7.84, 7.7, 11.74], [10.08, 7.07, 13.12], [7.9, 4.93, 13.3], [7.84, 7.63, 14.5], [10.09, 5.51, 15.26], [5.6, 8.18, 15.91], [7.84, 6.04, 16.66], [7.84, 8.7, 17.42], [10.09, 6.58, 18.16], [5.6, 9.21, 18.9], [7.84, 7.1, 19.65], [10.08, 4.99, 20.4], [5.6, 7.62, 21.13], [7.84, 5.49, 21.87], [7.84, 8.16, 22.64], [10.08, 6.02, 23.4], [5.6, 8.73, 24.08], [1.12, 4.82, 13.12]], "top_of_the_easiest_route_A": [[-1.12, 2.42, 0.05], [1.12, 4.51, 0.35], [1.12, 1.89, 1.45], [1.12, 1.8, 24.79], [3.36, 2.42, 0.05], [5.6, 4.51, 0.35], [5.6, 1.89, 1.45], [5.6, 1.8, 24.79], [1.12, 7.17, 0.05], [3.36, 9.26, 0.35], [3.36, 6.64, 1.45], [3.36, 6.55, 24.79], [5.6, 7.17, 0.05], [7.84, 9.26, 0.35], [7.84, 6.64, 1.45], [7.84, 6.55, 24.79], [-1.12, 4.05, 2.11], [3.36, 1.36, 2.86], [1.12, 3.49, 3.6], [1.12, 0.83, 4.36], [-1.12, 2.96, 5.08], [3.36, 0.33, 5.83], [1.12, 2.44, 6.58], [-1.12, 4.55, 7.32], [3.36, 1.92, 8.07], [1.12, 4.04, 8.8], [1.12, 1.38, 9.57], [-1.12, 3.52, 10.33], [3.36, 0.84, 11.04], [1.11, 2.97, 11.72], [3.36, 2.43, 13.12], [1.15, 0.26, 13.4], [1.11, 2.85, 14.51], [3.36, 0.68, 15.15], [-1.12, 3.39, 15.91], [1.12, 1.24, 16.66], [1.11, 3.91, 17.44], [3.36, 1.74, 18.21], [-1.12, 4.43, 18.9], [1.12, 2.31, 19.66], [3.36, 0.2, 20.41], [-1.12, 2.84, 21.14], [1.12, 0.72, 21.88], [1.12, 3.39, 22.64], [3.36, 1.25, 23.41], [-1.12, 3.97, 24.07], [3.36, 4.05, 2.11], [7.84, 1.36, 2.86], [5.6, 3.49, 3.6], [5.6, 0.83, 4.36], [3.36, 2.96, 5.08], [7.84, 0.32, 5.83], [5.6, 2.44, 6.58], [3.36, 4.56, 7.33], [7.84, 1.92, 8.07], [5.6, 4.04, 8.8], [5.6, 1.38, 9.57], [3.36, 3.5, 10.3], [7.84, 0.8, 11.01], [5.62, 2.97, 11.72], [7.84, 2.36, 13.09], [5.57, 0.26, 13.4], [5.61, 2.85, 14.51], [7.84, 0.71, 15.16], [3.36, 3.31, 16.05], [5.6, 1.24, 16.66], [5.61, 3.91, 17.44], [7.84, 1.79, 18.15], [3.36, 4.42, 18.92], [5.61, 2.31, 19.66], [7.84, 0.21, 20.4], [3.36, 2.84, 21.15], [5.6, 0.72, 21.88], [5.6, 3.39, 22.64], [7.84, 1.25, 23.41], [3.36, 3.97, 24.08], [1.12, 8.8, 2.11], [5.6, 6.11, 2.86], [3.36, 8.25, 3.6], [3.36, 5.59, 4.36], [1.12, 7.72, 5.08], [5.6, 5.08, 5.83], [3.36, 7.2, 6.58], [1.12, 9.31, 7.33], [5.6, 6.68, 8.06], [3.36, 8.8, 8.8], [3.36, 6.16, 9.55], [1.12, 8.28, 10.33], [5.63, 5.58, 11.0], [3.36, 7.79, 11.74], [5.61, 7.13, 13.1], [3.36, 5.17, 12.56], [3.36, 7.6, 14.52], [5.55, 5.45, 15.16], [1.12, 8.13, 15.92], [3.36, 6.02, 16.71], [3.36, 8.66, 17.43], [5.61, 6.54, 18.16], [1.11, 9.18, 18.9], [3.36, 7.07, 19.66], [5.6, 4.96, 20.41], [1.12, 7.59, 21.14], [3.36, 5.48, 21.88], [3.36, 8.14, 22.65], [5.6, 6.01, 23.41], [1.12, 8.72, 24.08], [5.6, 8.8, 2.11], [10.08, 6.11, 2.86], [7.84, 8.24, 3.59], [7.84, 5.59, 4.36], [5.6, 7.72, 5.08], [10.08, 5.08, 5.83], [7.84, 7.19, 6.58], [5.6, 9.31, 7.33], [10.08, 6.68, 8.06], [7.84, 8.8, 8.8], [7.84, 6.14, 9.55], [5.6, 8.28, 10.33], [10.06, 5.58, 11.0], [7.84, 7.73, 11.72], [10.08, 7.12, 13.1], [7.84, 4.99, 13.42], [7.84, 7.61, 14.49], [10.14, 5.45, 15.17], [5.6, 8.13, 15.92], [7.84, 6.0, 16.64], [7.84, 8.66, 17.41], [10.08, 6.54, 18.16], [5.61, 9.18, 18.9], [7.84, 7.07, 19.65], [10.08, 4.96, 20.41], [5.6, 7.59, 21.14], [7.84, 5.48, 21.87], [7.84, 8.14, 22.64], [10.08, 6.01, 23.41], [5.6, 8.72, 24.08], [3.38, 4.37, 14.36]]}, "run_times": ["search for forms and paths on the learned potential PET-MAD, 20 runs (128 to 137 atoms): 1 to 1,530 s each on 8 vCPUs (AMD EPYC, AMD EPYC 9755, Intel Xeon).", "search for forms and paths on the learned potential PET-MAD, 2 runs (136 to 137 atoms): 16 to 2,139 s each on 16 vCPUs (AMD EPYC, Intel Xeon 6975P-C).", "r²SCAN relaxations of forms, paths and saddles in the DFT code, 45 runs (128 to 137 atoms): 101 to 2,103 s each on 8 vCPUs (AMD EPYC).", "force constants on the learned potential PET-MAD, from which DFT's optimiser starts (136 atoms): 43 s on 8 vCPUs (AMD EPYC 9755).", "r²SCAN relaxations of forms, paths and saddles in the DFT code (136 atoms): 12 s on one H100.", "r²SCAN single point, with a search for lower electronic states, in the DFT code, 8 runs (129 to 137 atoms): 33 to 51 s each on one H100.", "PBEsol stresses of the perfect crystal, for its lattice, in the DFT code (1 atoms): 4 s on 16 vCPUs (AMD EPYC).", "PBEsol single point, with a search for lower electronic states, in the DFT code, 5 runs (136 to 137 atoms): 22 to 28 s each on one H100.", "RPBE stresses of the perfect crystal, for its lattice, in the DFT code (1 atoms): 5 s on 16 vCPUs (AMD EPYC).", "RPBE single point, with a search for lower electronic states, in the DFT code (136 atoms): 23 s on one H100.", "r²SCAN single point, with a search for lower electronic states, in the DFT code, 11 runs (129 to 137 atoms): 34 to 42 s each on one H200.", "RPBE single point, with a search for lower electronic states, in the DFT code, 7 runs (128 to 137 atoms): 14 to 29 s each on one H200.", "r²SCAN single point, with a search for lower electronic states, in the DFT code, 3 runs (128 to 136 atoms): 259 to 615 s each on 16 vCPUs (AMD EPYC).", "PBEsol single point, with a search for lower electronic states, in the DFT code, 2 runs (128 to 136 atoms): 101 to 414 s each on 16 vCPUs (AMD EPYC).", "RPBE single point, with a search for lower electronic states, in the DFT code, 2 runs (128 to 136 atoms): 89 to 310 s each on 16 vCPUs (AMD EPYC).", "PBEsol single point, with a search for lower electronic states, in the DFT code, 3 runs (128 to 129 atoms): 14 to 18 s each on one H200."]}